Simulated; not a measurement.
{"subject": "Segregation of Bi to the Σ9 (221)[1-10] symmetric tilt boundary of Mo (bcc)", "series": ["Guests at the Σ9 (221)[1-10] symmetric tilt boundary of Mo (bcc), in which the guest changes", "Bi at the grain boundaries of Mo (bcc), in which the boundary changes", "Bi at the Σ9 (221)[1-10] symmetric tilt boundary of bcc metals, in which the host changes"], "method": "Plane-wave PAW r²SCAN, at a cutoff of 450 eV, with no spin–orbit coupling, zero-point energy or entropy. The periodic cell has 144 sites and one guest for every 0.89 nm² of the boundary, 9.5 Å from its images. Its size is fixed, and its second boundary, whose atoms are held, is 12.9 Å away. The learned potential PET-MAD proposed forms at the boundary from 30 starts. r²SCAN relaxed 7 of those forms, mostly the likeliest to be lowest. The perfect crystal, in a cell of 128 sites, was searched likewise. The starts had the guest both on sites and in holes, and an atom that it replaces goes to the perfect crystal. A guest beside a vacancy wasn't tried, and a large one may lie lower there. Relaxations ran to 0.015 eV/Å, looser than the program's default, on 4 k-points with a Gaussian smearing of 0.25 eV. Each energy is a single point on 26 k-points, at a smearing of 0.15 eV, with a search for lower electronic states, extrapolated to no smearing. In those the program solves a few k-points and interpolates to the rest, which isn't its default, and the search's trials take a coarser mesh. The other cells' meshes are about as dense. The other methods are such single points on r²SCAN's lowest structures, scaled to their own volume of Mo: PBEsol (300 eV, lengths × 0.9932) and RPBE (300 eV, lengths × 1.008). Neighbours are an element's atoms up to 1.25 times as far as its nearest. A segregation energy is a form's energy less that of the guest's lowest form in the perfect crystal, so a negative one means that the boundary binds it. Whether the guest would dissolve or precipitate isn't tested.", "known_errors": "In our tests on 14 cases in metals, twice the area moved the lowest segregation energy by 0.04 eV on average (6% of the mean size, and at most 0.20 eV), and the change in the work of separation by 0.05 eV on average (5% of the mean size, and at most 0.39 eV). Harder searches on other potentials found a form over 0.05 eV lower, in the bulk or at the boundary, in none of 40 random cases, and on the faces in 1 of 40.", "lab_check": "This sort missed its lab check, of segregation energies in metals. Differences between guests' enthalpies in one metal were off by 0.43 eV, or 139% of their measured size. The median of three of our higher-energy boundaries stood for a polycrystal. Ours is the lowest site's energy at 0 K, while a measurement is made hot, and averages over many sites.", "clean_boundary": {"method": "r²SCAN", "crystal": "bcc", "sigma": 9, "disorientation_deg": 38.94, "energy_J_m2": 2.258, "excess_volume_A": 0.25, "work_of_separation_J_m2": 4.32, "roomiest_hole_radius_A": 2.11, "roomiest_hole_radius_in_the_bulk_A": 1.76, "repeat_in_coincidence_cells": 1, "found_by": "A search of 2,427 trials on interatomic potentials, ranked by the learned PET-MAD, varied the grains' slide, the boundary's number of atoms and its repeat, at the crystal's composition. r²SCAN relaxed the lowest candidates, and this is the lowest of those that ended soundly, or the simplest that ties with it. Another form lies within 3% of its energy."}, "in_the_perfect_crystal": [{"form": "in place of Mo", "r²SCAN": {"site_without_the_guest": {"neighbours": "14 Mo at a mean 2.91 Å", "Voronoi_volume_A3": 15.6}, "guest_to_neighbours_A": {"Mo": [2.82, 2.82, 2.82, 2.82, 2.82, 2.82, 2.82, 2.82, 3.16, 3.16, 3.16, 3.16, 3.16, 3.16]}, "guest_Voronoi_volume_A3": 16.9, "largest_move_of_the_host_A": 0.09, "guest_Bader_charge_e": -0.39}}], "at_the_boundary": [{"form": "in place of Mo, 1.0 Å from the plane (the roomiest site)", "such_places_per_nm2": 3.36, "r²SCAN": {"site_without_the_guest": {"neighbours": "13 Mo at a mean 3.01 Å", "Voronoi_volume_A3": 18.6}, "guest_off_that_site_A": 0.37, "guest_to_neighbours_A": {"Mo": [2.87, 2.88, 2.92, 2.92, 2.93, 2.93, 3.15, 3.23, 3.25, 3.28, 3.31, 3.41, 3.48]}, "guest_Voronoi_volume_A3": 20.4, "largest_move_of_the_host_A": 0.17, "guest_Bader_charge_e": -0.15, "segregation_energy_eV": -1.93}}, {"form": "in place of Mo, 0.8 Å from the plane", "such_places_per_nm2": 3.36, "r²SCAN": {"site_without_the_guest": {"neighbours": "11 Mo at a mean 2.83 Å", "Voronoi_volume_A3": 16.2}, "guest_to_neighbours_A": {"Mo": [2.68, 2.7, 2.82, 2.89, 2.92, 2.92, 2.94, 3.06, 3.06, 3.15, 3.16]}, "guest_Voronoi_volume_A3": 18.6, "largest_move_of_the_host_A": 0.2, "guest_Bader_charge_e": -0.52, "segregation_energy_eV": -1.22}}, {"form": "in place of Mo, 1.1 Å from the plane", "such_places_per_nm2": 3.36, "r²SCAN": {"site_without_the_guest": {"neighbours": "12 Mo at a mean 2.92 Å", "Voronoi_volume_A3": 17.2}, "guest_to_neighbours_A": {"Mo": [2.79, 2.8, 2.87, 2.87, 2.88, 2.98, 2.98, 2.98, 3.06, 3.25, 3.33, 3.35, 3.35, 3.36]}, "guest_Voronoi_volume_A3": 18.7, "largest_move_of_the_host_A": 0.14, "guest_Bader_charge_e": -0.28, "segregation_energy_eV": -1.08}}, {"form": "in place of Mo, 1.8 Å from the plane", "such_places_per_nm2": 3.36, "r²SCAN": {"site_without_the_guest": {"neighbours": "11 Mo at a mean 2.80 Å", "Voronoi_volume_A3": 15.4}, "guest_off_that_site_A": 0.31, "guest_to_neighbours_A": {"Mo": [2.66, 2.67, 2.82, 2.86, 2.94, 2.94, 3.01, 3.05, 3.05, 3.2, 3.2]}, "guest_Voronoi_volume_A3": 18.8, "largest_move_of_the_host_A": 1.04, "guest_Bader_charge_e": -0.48, "segregation_energy_eV": -1.05}}, {"form": "in place of Mo, 2.7 Å from the plane", "such_places_per_nm2": 3.36, "r²SCAN": {"site_without_the_guest": {"neighbours": "13 Mo at a mean 2.90 Å", "Voronoi_volume_A3": 16.6}, "guest_off_that_site_A": 0.47, "guest_to_neighbours_A": {"Mo": [2.88, 2.88, 2.91, 2.91, 2.91, 2.91, 3.03, 3.07, 3.1, 3.15, 3.34, 3.46, 3.46, 3.53]}, "guest_Voronoi_volume_A3": 19.8, "largest_move_of_the_host_A": 0.72, "guest_Bader_charge_e": -0.2, "segregation_energy_eV": -0.72}}, {"form": "in place of Mo, 0.5 Å from the plane (the tightest site)", "such_places_per_nm2": 3.36, "r²SCAN": {"site_without_the_guest": {"neighbours": "10 Mo at a mean 2.74 Å", "Voronoi_volume_A3": 14.9}, "guest_to_neighbours_A": {"Mo": [2.58, 2.64, 2.7, 2.84, 2.84, 2.84, 2.96, 2.96, 2.97, 2.97, 3.21]}, "guest_Voronoi_volume_A3": 16.8, "largest_move_of_the_host_A": 0.23, "guest_Bader_charge_e": -0.56, "segregation_energy_eV": -0.56}}], "lowest_form": {"segregation_energy_eV": {"r²SCAN": -1.93, "PBEsol": -1.89, "RPBE": -1.92}, "agreement": "The methods agree on the sign. In r²SCAN, PBEsol and RPBE the boundary binds the guest. They span 0.04 eV, or 2% of the largest."}, "cohesion": {"method": "The cell is parted at the weakest cut that was found for the clean boundary (others may be as weak) by 13 Å of vacuum, with a dipole correction, and relaxed. The change in the work of separation is the guest's energy on the faces less that in its lowest form at the boundary (Rice and Wang's measure), so a positive one strengthens it and a negative one embrittles it. This is ideal brittle parting, with no plasticity, and it matters only as far as the guest gathers there. r²SCAN relaxed 3 of the potential's forms on the faces. Some places that would also draw an added Mo atom out of the perfect crystal aren't counted for an added guest.", "lab_check": "This sort passed its lab check, of the sign of a guest's effect on cohesion in metals. Most of those measurements are loose, and the size of the change is unchecked.", "with_the_guest_in_its_lowest_form_on_or_just_under_either_face": {"form": "in place of Mo, 0.5 Å beyond the outermost plane of a face", "r²SCAN": {"site_without_the_guest": {"neighbours": "6 Mo at a mean 2.74 Å"}, "guest_off_that_site_A": 0.53, "guest_to_neighbours_A": {"Mo": [2.97, 2.97, 2.99, 3.0, 3.25, 3.29, 3.29]}, "largest_move_of_the_host_A": 0.15, "guest_Bader_charge_e": -0.33, "change_in_work_function_eV": 0.07, "segregation_energy_eV": -4.88}, "change_in_work_of_separation_eV_per_guest": {"r²SCAN": -2.95, "PBEsol": -2.86, "RPBE": -2.76}, "at_this_coverage": {"r²SCAN": {"J_m2": -0.53, "percent_of_the_clean_work": -12.2}}, "agreement": "The methods agree on the sign. In r²SCAN, PBEsol and RPBE it lowers the work of separation of the boundary. They span 0.19 eV, or 6% of the largest."}, "with_the_guest_left_where_that_cut_finds_it": {"form": "in place of Mo, in the outermost plane of a face", "r²SCAN": {"site_without_the_guest": {"neighbours": "10 Mo at a mean 2.84 Å"}, "guest_off_that_site_A": 0.9, "guest_to_neighbours_A": {"Mo": [2.9, 2.9, 2.97, 2.97, 3.15, 3.17, 3.36, 3.42]}, "largest_move_of_the_host_A": 0.09, "guest_Bader_charge_e": -0.33, "change_in_work_function_eV": -0.09, "segregation_energy_eV": -3.88}, "change_in_work_of_separation_eV_per_guest": {"r²SCAN": -1.95, "PBEsol": -1.91, "RPBE": -1.85}, "at_this_coverage": {"r²SCAN": {"J_m2": -0.35, "percent_of_the_clean_work": -8.1}}, "agreement": "The methods agree on the sign. In r²SCAN, PBEsol and RPBE it lowers the work of this parting, which isn't the easiest. They span 0.10 eV, or 5% of the largest."}}, "structure": {"about": "The lowest form at the boundary, relaxed in r²SCAN, in Å, from the guest outwards. The boundary is normal to z.", "cell": [[6.684, 6.684, 0.0], [-6.684, 6.684, 0.0], [0.0, 0.0, 25.712]], "atoms": "Bi 0.00 0.00 0.00; Mo 2.32 -1.70 -0.08; Mo -2.32 -1.70 -0.08; Mo -2.30 1.31 1.25; Mo 2.30 1.30 1.25; Mo -2.28 1.16 -1.43; Mo 2.28 1.16 -1.43; Mo 0.00 -3.15 -0.08; Mo 0.00 -2.31 2.26; Mo 0.00 2.67 -1.84; Mo 0.00 0.63 3.22; Mo 0.00 2.83 1.72; Mo 0.00 0.46 -3.38; Mo 0.00 -2.48 -2.44; Mo -2.24 -0.87 2.69; Mo 2.24 -0.87 2.69; Mo 2.23 -1.04 -2.86; Mo -2.23 -1.04 -2.86; Mo 2.18 3.54 -0.09; Mo -2.18 3.54 -0.09; Mo -4.49 -0.12 0.40; Mo 4.49 -0.12 0.40; Mo 2.24 -3.87 1.68; Mo -2.24 -3.87 1.68; Mo 2.24 2.09 3.78; Mo -2.24 2.09 3.78; Mo -2.24 1.92 -3.91; Mo 2.24 1.92 -3.91; Mo -2.23 -4.07 -1.75; Mo 2.24 -4.07 -1.75; Mo 0.00 -1.60 4.80; Mo 0.00 5.08 -0.07; Mo 0.00 -1.78 -4.96; Mo -2.23 4.23 -2.42; Mo 2.23 4.23 -2.42; Mo 2.21 4.38 2.24; Mo -2.21 4.38 2.24; Mo 0.00 -5.39 1.19; Mo -4.48 0.62 3.22; Mo 4.48 0.62 3.22; Mo 0.00 3.41 -4.42; Mo 0.00 3.60 4.28; Mo -4.47 0.46 -3.35; Mo 4.46 0.46 -3.35; Mo 0.00 -5.54 -1.40; Mo 2.24 -3.09 4.28; Mo -2.24 -3.09 4.28; Mo -2.23 -0.11 5.33; Mo 2.23 -0.11 5.33; Mo 0.00 -4.57 3.76; Mo -2.23 -0.31 -5.48; Mo 2.23 -0.31 -5.48; Mo 2.23 -3.28 -4.42; Mo -2.23 -3.28 -4.42; Mo 0.00 1.37 5.83; Mo 0.00 1.18 -5.98; Mo 0.00 -4.75 -3.89; Mo 0.00 5.66 -2.84; Mo 0.00 5.82 2.67; Mo 4.45 -1.59 4.79; Mo -4.45 -1.59 4.79; Mo -4.45 -1.78 -4.95; Mo 4.45 -1.78 -4.95; Mo 2.23 2.87 6.38; Mo -2.23 2.87 6.38; Mo 2.23 2.67 -6.51; Mo -2.23 2.67 -6.51; Mo 0.00 -3.81 6.38; Mo 0.00 -0.83 7.41; Mo -4.47 1.38 5.84; Mo 4.46 1.38 5.84; Mo -4.46 1.18 -5.99; Mo 4.46 1.18 -5.99; Mo 2.23 -2.33 6.90; Mo -2.23 -2.33 6.90; Mo 0.00 -1.05 -7.57; Mo 0.00 -4.02 -6.51; Mo -2.23 -2.53 -7.04; Mo 2.23 -2.53 -7.05; Mo 0.00 4.35 6.90; Mo 0.00 4.16 -7.04; Mo 2.23 0.64 7.93; Mo -2.23 0.64 7.93; Mo 2.23 0.43 -8.09; Mo -2.23 0.43 -8.09; Mo 0.00 6.38 -5.47; Mo 0.00 6.57 5.33; Mo 4.45 -0.83 7.42; Mo -4.45 -0.83 7.42; Mo 0.00 2.14 8.48; Mo 0.00 1.92 -8.61; Mo -4.46 -1.05 -7.56; Mo 4.46 -1.05 -7.56; Mo 0.00 -3.06 8.98; Mo 0.00 -3.26 -9.11; Mo 4.46 2.14 8.48; Mo -4.46 2.15 8.48; Mo -4.46 1.92 -8.61; Mo 4.46 1.92 -8.61; Mo 2.23 -1.58 9.55; Mo -2.23 -1.58 9.55; Mo 2.23 3.62 8.99; Mo -2.23 3.62 8.99; Mo 0.00 -6.04 7.93; Mo 2.23 3.43 -9.11; Mo -2.23 3.43 -9.11; Mo 0.00 -0.09 10.03; Mo -2.23 -1.79 -9.67; Mo 2.23 -1.79 -9.67; Mo 0.00 -6.25 -8.09; Mo 0.00 -0.31 -10.23; Mo -2.23 1.34 10.44; Mo 2.23 1.34 10.44; Mo 0.00 5.11 9.55; Mo 0.00 4.89 -9.67; Mo -2.23 1.14 -10.64; Mo 2.23 1.14 -10.64; Mo -4.46 -0.09 10.03; Mo 4.45 -0.09 10.03; Mo 4.46 -0.31 -10.23; Mo -4.46 -0.31 -10.23; Mo 0.00 2.70 -11.19; Mo 0.00 2.95 11.15; Mo 0.00 -2.25 11.46; Mo 0.00 -5.35 10.44; Mo 0.00 -2.48 -11.68; Mo -2.23 -3.73 11.15; Mo 2.23 -3.73 11.15; Mo 0.00 -5.55 -10.64; Mo -2.23 -3.98 -11.20; Mo 2.23 -3.98 -11.20; Mo -2.23 4.43 11.46; Mo 2.23 4.43 11.46; Mo -2.23 4.21 -11.68; Mo 2.23 4.21 -11.68; Mo -2.23 -1.07 -12.50; Mo 2.23 -1.07 -12.50; Mo 0.00 0.44 12.79; Mo -2.23 1.96 12.77; Mo 2.23 1.96 12.77; Mo -4.46 0.44 12.79; Mo 4.46 0.44 12.79; Mo 0.00 -4.73 12.77; Mo 0.00 5.61 -12.50"}, "run_times": ["relaxations with the learned potential PET-MAD, which propose the guest's sites, 3 runs (128 to 144 atoms): 125 to 202 s each on 16 vCPUs (AMD EPYC).", "r²SCAN relaxation, 16 runs (128 to 145 atoms): 174 to 1,540 s each on 8 vCPUs (AMD EPYC, AMD EPYC 9755, Intel Xeon).", "r²SCAN single point, with a search for lower electronic states, in the DFT code, 9 runs (128 to 144 atoms): 340 to 1,882 s each on 16 vCPUs (AMD EPYC, Intel Xeon).", "PBEsol stresses of the perfect crystal, for its lattice, in the DFT code (1 atoms): 5 s on 16 vCPUs (AMD EPYC).", "PBEsol single point, with a search for lower electronic states, in the DFT code, 3 runs (128 to 144 atoms): 144 to 989 s each on 16 vCPUs (AMD EPYC, Intel Xeon).", "RPBE stresses of the perfect crystal, for its lattice, in the DFT code (1 atoms): 4 s on 16 vCPUs (AMD EPYC).", "RPBE single point, with a search for lower electronic states, in the DFT code, 3 runs (128 to 144 atoms): 100 to 458 s each on 16 vCPUs (AMD EPYC, Intel Xeon).", "PBEsol single point, with a search for lower electronic states, in the DFT code, 2 runs (144 atoms): 23 to 28 s each on one H200.", "RPBE single point, with a search for lower electronic states, in the DFT code, 2 runs (144 atoms): 20 to 29 s each on one H200.", "r²SCAN relaxation, in which at least one calculation stopped for want of memory: 480 s on 8 vCPUs (AMD EPYC).", "r²SCAN relaxation (144 atoms): 19 s on one H200.", "r²SCAN relaxation, 4 runs (144 to 145 atoms): 372 to 610 s each on 16 vCPUs (AMD EPYC, Intel Xeon, Intel Xeon 6975P-C).", "r²SCAN single point, with a search for lower electronic states, in the DFT code (144 atoms): 61 s on one H200.", "r²SCAN single point, with a search for lower electronic states, in the DFT code, 2 runs (144 atoms): 73 to 92 s each on one H100.", "PBEsol single point, with a search for lower electronic states, in the DFT code, 2 runs (144 atoms): 32 to 33 s each on one H100.", "RPBE single point, with a search for lower electronic states, in the DFT code, 2 runs (144 atoms): 32 to 41 s each on one H100."]}